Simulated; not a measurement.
{"formula": "Ga2AlSb3", "space_group": "I-4m2", "property": "band gap", "method": {"name": "HSE06, without phonons or spin–orbit coupling, but for the values that name the coupling", "program": "dft", "known_error": "In our tests on 150 semiconductors to which it gave 1 to 4 eV, HSE06 missed the measured gap by 0.3 eV on average, and was up to about 1 eV too narrow in ionic ones."}, "notes": ["The change that spin–orbit coupling makes to the gap is from HSE06 made self-consistent with it.", "In our tests on 16 gaps under 4 eV, HSE06 with the coupling was 0.2 eV narrower than measured on average, and it can be 1 eV narrower in an ionic crystal."], "values": {"band_gap_eV": 1.18, "gap_type": "direct", "valence_top_at": "Γ", "conduction_bottom_at": "Γ", "least_direct_gap_eV": 1.18, "band_gap_with_spin_orbit_eV": 0.95, "least_direct_gap_with_spin_orbit_eV": 0.95}, "structure": {"cell": {"a": 4.33, "c": 18.365}, "sites": [["Ga", "4e", 0, 0, 0.3328], ["Al", "2a", 0, 0, 0], ["Sb", "2c", 0, 0.5, 0.25], ["Sb", "4f", 0, 0.5, 0.5841]], "relaxed_in": "r²SCAN+rVV10", "starting_structure": "a guess, made by putting other elements into another crystal's structure, and relaxing or resizing it with learned potentials"}, "ground_state": {"method": "r²SCAN+rVV10", "program": "dft", "energy_above_hull_meV_per_atom": 3, "band_gap_eV": 0.84, "band_gap_with_spin_orbit_eV": 0.63, "magnetic_order": "none"}, "run_times": {"this_property": ["HSE06 single point with band energies (6 atoms, 147 k-points, bands at 3 k-points): 55 s on 16 vCPUs (AMD EPYC).", "HSE06 single point (6 atoms, 25 k-points): 6 s on 16 vCPUs (AMD EPYC).", "HSE06+SOC single point (6 atoms, 25 k-points): 32 s on 16 vCPUs (AMD EPYC).", "Together these used 25 vCPU-minutes."]}}